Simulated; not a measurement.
{"formula": "Zn2PtO4", "space_group": "P4_322", "property": "effective masses", "method": {"name": "r²SCAN without spin–orbit coupling or phonons, as the bare bands' conductivity masses, averaged over each edge's carriers at 300 K", "program": "The DFT code and BoltzTraP2 26.3.1"}, "notes": ["A carrier's mass is the harmonic mean over directions.", "The distance to the next band is the least at one k-point, among the states within 0.1 eV of the edge.", "The remaining notes are on the crystal's structure and ground state.", "The gap of an oxide of Zn, Cd, In or tetravalent Sn in r²SCAN is often half the real one."], "caution": "Some of these results are doubtful; see the notes after them.", "structure": {"cell": {"a": 6.051, "c": 8.512}, "sites": [["Zn", "4a", 0, 0.2298, 0], ["Zn", "4c", 0.2529, 0.2529, 0.625], ["Pt", "4b", 0.5, 0.2449, 0], ["O", "8d", 0.0148, 0.2609, 0.2442], ["O", "8d", 0.2554, 0.4775, 0.013]], "relaxed_in": "r²SCAN", "starting_structure": "a guess, made by putting other elements into another crystal's structure, and relaxing or resizing it with learned potentials"}, "values": {"electron_mass_mₑ": 1.0, "electron_masses_by_direction_mₑ": {"in the ab plane": 0.7, "along c": 11}, "electron_density_of_states_mass_mₑ": 2.6, "effective_density_of_conduction_states_at_300_K_per_cm3": 1.1e+20, "conduction_bottom_at": "A", "distance_to_the_next_conduction_band_eV": 0.0, "hole_mass_mₑ": 5.3, "hole_masses_by_direction_mₑ": {"in the ab plane": 4.3, "along c": 10}, "hole_density_of_states_mass_mₑ": 6.9, "effective_density_of_valence_states_at_300_K_per_cm3": 4.5e+20, "valence_top_at": "A", "distance_to_the_next_valence_band_eV": 0.0}, "ground_state": {"method": "r²SCAN", "program": "dft", "energy_above_hull_meV_per_atom": 0, "magnetic_order": "none"}, "notes_on_the_results": {"notes": ["Two bands meet at the conduction bottom, to within 5 meV.", "Two bands meet at the valence top, to within 5 meV."], "on_the_method": {"known_error": "We have no test on bands as narrow as its holes', whose masses depend strongly on the functional, and whose real carriers often hop as small polarons."}}, "run_times": {"this_property": ["r²SCAN single point with band energies, 5 runs (28 atoms, 36 k-points): from 11 s (bands at 30 k-points) to 80 s (bands at 320 k-points) on 16 vCPUs (AMD EPYC), summing to 3.8 min.", "r²SCAN single point with band energies (28 atoms, 36 k-points, bands at 2 k-points): 17 s on 4 vCPUs (AMD EPYC).", "BoltzTraP2, band interpolation and Boltzmann transport (28 atoms, 12 bands, 293 irreducible k-points): 6 s on 4 vCPUs (AMD EPYC).", "Together these used 62 vCPU-minutes."]}}